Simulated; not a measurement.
{"material": "P6₃/m Nb₃S₄(10-10) on P2₁/m TiS₃(10-1)", "family": "metals on semiconductors and insulators", "design": {"substrate": "TiS3", "film": "Nb3S4", "fit": 1}, "method": "One abrupt interface between two stoichiometric slabs in vacuum, at 0 K, with the film strained to the substrate. Indices are on the axes of each space group's standard setting. Each crystal was relaxed beforehand in r²SCAN+rVV10 in VASP. The learned potential PET-MAD ranked its faces and endings, and with D3 chose the arrangement, and but for magnetic metals and some other magnets set the film's thinning and inner displacements and each slab's far face, which DFT holds as they are. r²SCAN+rVV10 in our DFT code (PAW, 480 eV, dipole correction) relaxed up to 6 Å on each side of the interface, and the same atoms of each slab alone, for up to three pairs of endings. The values are those of the pair with the highest work of separation less the cost of its two cuts, which is the potential's less what the bare slabs gain in DFT. Band edges are those of the unstrained bulk crystals in HSE06, plus any spin–orbit shift from r²SCAN in VASP, lined up by the atoms' potentials in each slab's middle, and followed to the interface along any field there.", "check_against_measurements": {"summary": "The barriers were compared with published measurements on 249 pairs, whatever face was measured and with a pair's two barriers related by its measured gap, and were 0.45 eV off for electrons and 0.53 for holes (root mean square), with the largest misses on wide gaps. Their differences between two substrates under one metal beat predicting none, though for electrons only narrowly without the gaps of over 5 eV, but those between two metals on one substrate didn't: they were 0.44 eV off against 0.38, though 70% of those measured at 0.2 eV or more had the right sign. The works were compared with those of 62 pairs, mostly from liquid drops on ceramics or glass and then raised by 28% (the median by which the solid metals' calculated surface energies exceed their liquids' measured surface tensions), and were 0.76 J/m² too high on average, most of all on nitrides, SiC and diamond, and their differences were worse than predicting none (1.04 against 0.54 J/m²). The dipole is unchecked. Where two metals' barriers were calculated to differ by 0.65 eV or more, the measured difference was typically a third of that, so a ranking of metals is the calculation's, and may not hold in real contacts. The 25 electron barriers that were calculated at 0.6 eV or less, with 1.5 eV or more for holes, were 0.5 eV too low on average. About a fifth of the library was added after this comparison: most of its magnets, ordered alloys and semimetals, every crystal of over 24 atoms, and those with Pr, Nd or a noble gas. Eleven electron barriers with those metals, seven of them Cr's, were then 0.77 eV off, or 0.43 without Cr on BN, which was 2.2 eV too low. Three more were stopped unfinished.", "properties": {"electron barrier": {"bar": "missed, with an error in a change of substrate of 0.63 eV, against a bar of 0.40 and 1.31 for predicting no change", "least_change_taken_as_resolved": "0.65 eV"}, "hole barrier": {"bar": "missed, with an error in a change of substrate of 0.80 eV, against a bar of 0.40 and 1.71 for predicting no change", "least_change_taken_as_resolved": "0.8 eV"}}, "failed": {"a barrier's change between two metals on one substrate": "an error of 0.44 eV, against a bar of 0.40 and 0.38 for predicting no change", "work of separation": "an error in a change of 1.04 J/m², against a bar of 0.45 and 0.54 for predicting no change"}}, "known_limit": "Against measurements of liquid metals on crystals with a gap, this method's works of separation did worse than predicting no change. They are those of ideal, clean faces, and can be many times the measured ones, above all on diamond, SiC and nitrides.", "warnings": ["Nothing tests how far the two crystals would react in time, or whether this interface could be grown. Other faces, endings or oxygen contents can give very different values."], "caution": "Some of these results are doubtful; see the notes after them.", "substrate": {"formula": "TiS3", "space_group": "P2_1/m", "lattice_lengths_A": [4.988, 3.403, 8.81], "face": "(10-1)", "cells_in_the_ending": 1, "outer_planes_before_relaxing": "S, S₂ at 0.4 Å, Ti at 0.7 Å, Ti at 1.9 Å", "on_the_relaxed_bare_face": "each element's outermost atom lies at a depth of 0.0 Å for S and 0.8 Å for Ti", "hse06_gap_eV": 1.09, "r2scan_rvv10_gap_without_spin_orbit_coupling_eV": 0.49, "spin_orbit_coupling_included": false, "bare_ionisation_energy_eV": 5.72, "bare_electron_affinity_eV": 4.63}, "film": {"formula": "Nb3S4", "space_group": "P6_3/m", "lattice_lengths_A": [9.586, 9.586, 3.385], "face": "(10-10)", "cells_in_the_ending": 1, "outer_planes_before_relaxing": "Nb, S at 0.5 Å, S at 1.4 Å, Nb at 1.9 Å", "on_the_relaxed_bare_face": "each element's outermost atom lies at a depth of 0.0 Å for Nb and 0.2 Å for S", "note": "The lattice lengths are the unstrained crystal's, and the bare levels the strained film's.", "bare_work_function_eV": 3.67}, "fit": "1 cell of Nb₃S₄(10-10) on 1 of TiS₃(10-1), with [0001] along [010], in 32.5 Å² and 68 atoms; the film is strained by +0.5% and −0.4% in the plane and +0.0% along its normal", "values": {"electron_barrier_eV": 0.21, "hole_barrier_eV": 0.88, "work_of_separation_J_per_m2": 1.51, "shortest_distance_across_A": 2.54, "interface_dipole_eV": -1.17}, "standard_errors": {"electron_barrier_eV": 0.2, "hole_barrier_eV": 0.2, "interface_dipole_eV": 0.2}, "definitions": {"electron_barrier_eV": "The substrate's conduction edge less the Fermi level.", "hole_barrier_eV": "The Fermi level less the substrate's valence edge.", "work_of_separation_J_per_m2": "The energy to part the interface into two relaxed slabs, with the film still strained.", "shortest_distance_across_A": "The shortest distance between an atom of the substrate and one of the film.", "interface_dipole_eV": "How far joining raises the film's levels against the substrate's, from where a common vacuum level puts them.", "standard_errors": "Rough allowances for tied endings, a field in a slab, charge in r²SCAN's bands or a semimetal's gap on the k-mesh. They aren't statistical, and leave out the method's own error."}, "search": ["the learned potential PET-MAD, with D3's dispersion, relaxed 32 placings of 2 pairs of endings, and has a work of separation of 1.66 J/m² for this one", "TiS₃ ends, before relaxing and in one cell of its face, in S, S₂ at 0.4 Å, Ti at 0.7 Å, Ti at 1.9 Å", "Nb₃S₄ ends, before relaxing and in one cell of its face, in Nb, S at 0.5 Å, S at 1.4 Å, Nb at 1.9 Å"], "other_endings": ["in the same DFT with Nb₃S₄ ending in S, S₂ at 0.4 Å, Nb at 0.7 Å, Nb₂ at 1.8 Å, which ranks 0.74 J/m² behind: electron barrier 0.38 eV, hole barrier 0.70 eV, dipole +0.03 eV and work of separation 0.76 J/m², with a bare work function of 5.04 eV for Nb₃S₄ and Nb–S nearest across (its joined cell's furthest atom, of S, moved 0.22 Å; less sure, for charge in r²SCAN's own bands)"], "bonding": "shortest distance across 2.54 Å (Nb–S, the film's atom first); contacts within 1.17 times their covalent radii and 0.7 Å of both atoms' shortest: Nb–S 9.2 per nm² at 2.54–3.13 Å, S–Ti 3.1 per nm² at 2.78 Å, Nb–Ti 3.1 per nm² at 3.21 Å", "structure": {"cell_A": [[3.403, 0.0, 0.0], [0.0, 9.548, 0.0], [0.0, 0.0, 51.2]], "symbols": "S S S Ti Ti S S S S S S Ti Ti S S S S S S Ti Ti S S S S S S Ti Ti S S S S S S Ti Ti S S S S S S Nb Nb Nb Nb S S S Nb S S Nb S S S Nb Nb Nb Nb S S S Nb S S Nb", "substrate_atoms": 40, "positions_from_the_learned_potential_A": [[0.85, 6.17, 6.72], [0.85, 2.99, 6.9], [2.55, 8.89, 7.04], [2.55, 4.7, 7.57], [0.85, 7.97, 8.59], [0.85, 3.48, 8.9], [2.55, 0.2, 8.89], [2.55, 6.39, 9.39], [0.85, 8.18, 11.26], [0.85, 4.79, 11.64], [2.55, 1.44, 11.65], [2.55, 6.56, 11.97], [0.85, 0.46, 13.18], [0.85, 5.58, 13.5], [2.55, 2.24, 13.51], [2.55, 8.39, 13.89], [0.85, 0.65, 15.82], [0.85, 6.8, 16.2], [2.55, 3.46, 16.21], [2.55, 8.57, 16.54], [0.85, 2.47, 17.74], [0.85, 7.59, 18.07], [2.55, 4.25, 18.08], [2.55, 0.85, 18.46], [0.85, 2.66, 20.39], [0.85, 8.81, 20.77], [2.55, 5.47, 20.78], [2.55, 1.04, 21.1], [0.85, 4.49, 22.31], [0.85, 0.06, 22.63], [2.55, 6.26, 22.64], [2.55, 2.86, 23.01], [0.85, 4.68, 24.93], [0.85, 1.27, 25.32], [2.55, 7.55, 25.33], [2.55, 3.02, 25.61], [0.85, 6.53, 26.78], [0.85, 2.07, 27.2], [2.55, 8.23, 27.26], [2.55, 4.82, 27.51], [0.85, 2.23, 44.48], [2.56, 5.2, 44.2], [2.55, 8.69, 43.99], [0.85, 6.97, 43.56], [2.56, 1.58, 42.86], [0.85, 3.89, 42.69], [2.56, 8.0, 41.56], [0.85, 6.2, 41.3], [0.85, 0.38, 41.31], [2.56, 3.24, 41.04], [2.55, 1.13, 39.48], [2.55, 8.24, 39.01], [0.85, 2.26, 38.09], [0.85, 9.37, 37.62], [0.85, 7.19, 36.17], [2.55, 0.49, 35.78], [2.55, 4.18, 35.67], [0.85, 2.42, 35.46], [2.56, 6.52, 34.52], [0.85, 8.78, 34.26], [2.55, 3.32, 33.35], [0.85, 1.57, 33.13], [0.85, 5.26, 33.02], [2.55, 8.11, 32.61], [2.55, 5.93, 31.18], [2.55, 3.45, 30.72], [0.85, 6.99, 29.73], [0.85, 4.61, 29.39]], "relaxed_positions_A": [[0.85, 6.17, 6.72], [0.85, 2.99, 6.9], [2.55, 8.89, 7.04], [2.55, 4.7, 7.57], [0.85, 7.97, 8.59], [0.85, 3.48, 8.9], [2.55, 0.2, 8.89], [2.55, 6.39, 9.39], [0.85, 8.18, 11.26], [0.85, 4.79, 11.64], [2.55, 1.44, 11.65], [2.55, 6.56, 11.97], [0.85, 0.46, 13.18], [0.85, 5.58, 13.5], [2.55, 2.24, 13.51], [2.55, 8.39, 13.89], [0.85, 0.65, 15.82], [0.85, 6.8, 16.2], [2.55, 3.46, 16.21], [2.55, 8.57, 16.54], [0.85, 2.47, 17.74], [0.85, 7.59, 18.07], [2.55, 4.25, 18.08], [2.55, 0.85, 18.46], [0.85, 2.66, 20.39], [0.85, 8.81, 20.77], [2.55, 5.47, 20.78], [2.55, 1.04, 21.1], [0.85, 4.49, 22.31], [0.85, 0.06, 22.63], [2.55, 6.26, 22.64], [2.55, 2.87, 23.04], [0.85, 4.73, 24.95], [0.85, 1.32, 25.39], [2.55, 7.6, 25.38], [2.55, 3.08, 25.65], [0.85, 6.6, 26.88], [0.85, 2.14, 27.26], [2.55, 8.35, 27.28], [2.55, 4.89, 27.47], [0.85, 2.12, 44.41], [2.55, 5.09, 44.14], [2.55, 8.57, 43.93], [0.85, 6.85, 43.5], [2.55, 1.46, 42.8], [0.85, 3.78, 42.63], [2.55, 7.89, 41.5], [0.85, 6.09, 41.24], [0.85, 0.27, 41.24], [2.55, 3.13, 40.97], [2.55, 1.02, 39.42], [2.55, 8.13, 38.94], [0.85, 2.14, 38.03], [0.85, 9.26, 37.55], [0.85, 7.07, 36.1], [2.55, 0.37, 35.72], [2.55, 4.07, 35.61], [0.85, 2.31, 35.4], [2.55, 6.4, 34.46], [0.85, 8.68, 34.2], [2.55, 3.23, 33.29], [0.85, 1.48, 33.05], [0.85, 5.15, 32.94], [2.55, 8.01, 32.56], [2.55, 5.83, 31.09], [2.55, 3.34, 30.64], [0.85, 6.9, 29.64], [0.85, 4.5, 29.31]], "largest_force_eV_per_A": 0.045}, "notes_on_the_results": {"warnings": ["The Fermi level has reached r²SCAN's own conduction band, whose carriers hold it back, so the barriers are less sure. The edges are read just behind the relaxed atoms."]}, "run_times": ["structure search with the learned potential PET-MAD and D3 (68 atoms): 151 s on 16 vCPUs (AMD EPYC).", "r²SCAN+rVV10 potentials and edges of a bulk crystal in our DFT code (8 atoms): 4 s on 16 vCPUs (AMD EPYC).", "HSE06 band edges of a bulk crystal in our DFT code (8 atoms): 6 s on 16 vCPUs (AMD EPYC).", "r²SCAN+rVV10 relaxation of a slab in our DFT code, 5 runs (28 to 68 atoms): 23 to 203 s each on 16 vCPUs (AMD EPYC, Intel Xeon).", "r²SCAN+rVV10 single point of a slab in our DFT code, 5 runs (28 to 68 atoms): 22 to 103 s each on 16 vCPUs (AMD EPYC)."]}